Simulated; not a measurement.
{"film": "amorphous In–Ga–Sn oxide (In:Ga:Sn = 4:1:1)", "defect": "one H in an oxygen vacancy", "series": "Single H atoms in oxygen vacancies in amorphous In–Ga–Sn oxide (In:Ga:Sn = 4:1:1), from site to site", "method": "Plane-wave PAW DFT in our DFT code, at the one k-point (¼, ¼, ¼) and at the film's own fixed lattice. r²SCAN found the structures, with the middle of a smooth cutoff at 330 eV in the searches and then at 540 eV. HSE06, DD-PBE0 and HISS are single points at those structures, at 510 eV. DD-PBE0 has 1/ε∞ = 0.254 of exact exchange, by the film's calculated ε∞, and HISS is a double range-separated hybrid. An even number of electrons was relaxed without spin, and then tested for a lower magnetic state in r²SCAN, but in the hybrids only at saddles with a narrow gap. \"HSE06, relaxed\" is no single point, but has each structure converged again in HSE06. At each charge DFT relaxed starting structures about the site, and for a full shell that stayed there a learned potential proposed more. The lowest form at the site was taken, which needn't be the lowest in the cell. Where hops were searched, it then settled, step by step, into any lower minimum that it reaches with its electrons kept, either over less than 0.2 eV or, if that minimum is no hop away, by a way no higher than its lowest hop. Values are for the settled form unless they say otherwise. Only forms with the H on metal were searched, and a hydroxyl beside trapped electrons may lie lower, as one did by 1.1 eV in r²SCAN in a cell of amorphous SnO₂. Further electrons count as the defect's if a metal within 4.2 Å of the H has a good share of them, so their trap may be a new bond beside it. Some starts at −1 moved metals, an O or the H by 1 to 3 Å to make room for one, and how fast such a form arises is unknown. The learned potential followed up only the first round of those starts, and only where that gave a new or lower form. A hop moves an O or H by over 1.5 Å to another site, or changes what an H is bonded to. It keeps any trapped electrons at every minimum and saddle on its way, and in r²SCAN has a barrier back of at least 0.15 eV. Its barrier is r²SCAN's highest saddle over the start, with no zero-point energy or correction for images. Where it has several, those within 0.1 eV of that one were tested too, and some lower ones, as where its prefactor is large. Its rate adds the waiting time over any of them that lengthens the wait by a quarter or more in some method. An untested one may still be the slowest. A rate is along that one way, and counts no time in any minimum but the start. A hop's end may fall further. A single hop may be undone, so these aren't the activation energies of diffusion. Climbing-image nudged elastic bands (NEBs) ran towards the likeliest neighbouring minima. A saddle was sought at each hump, and any that converged was relaxed down both sides, until saddles, or NEBs with no hump, joined the two ends, or a few rounds had run. The lowest hops found are given, with each sort of end in turn. Rates are from harmonic transition-state theory with quantum modes and no thermal expansion, times Skodje and Truhlar's tunnelling factor for a parabolic barrier. A prefactor is one saddle's rate divided by exp(−barrier/kT), so it includes the zero-point energy, which the barrier leaves out. Every method's rate has r²SCAN's prefactor, in which any other mode within 15 cm⁻¹ of zero counts as 15. The modes are the whole cell's, at the lower cutoff. Structures and charges are r²SCAN's. A metal counts as bonded to O and to H within 2.65 and 2.45 Å for In, 2.35 and 2.2 Å for Ga and 2.6 and 2.35 Å for Sn. A bond to O is broken or made if it passes that by 0.15 Å on both sides. Coordinates are in Å from the O, the vacant site, the H or the middle of two H.", "film's_making": "The film is modelled by 6 cubic and periodic cells of 155 atoms, with no surface and no hydrogen of their own. They're fully oxidised (In at +3, Ga at +3, Sn at +4), so no cation dopes them, and they have no carriers. A learned potential cooled each from a melt, at 30 K/ps from 1,900 to 700 K, at no pressure. Its cations began mixed at random, and cells so small can't show whether they would separate. r²SCAN relaxed the cells to zero pressure, though a cube keeps a shear stress, mostly of 1 to 2 GPa, and aged them: it put a vacancy (neutral, and +2) or a proton at each O, or a hydride beside each metal atom, relaxed, undid that and relaxed again, and kept forms that were over 0.04 eV lower with no O–O or metal–metal bond. A wider search can still find lower ones. A sputtered or ALD film isn't made so, and its structure may differ.", "known_errors": "A random sample of defects was repeated, across some tens of amorphous oxides of In or Sn with various other cations. At the same structures, 55 r²SCAN barriers differed in VASP by 0.04 eV (root mean square; 5% of their mean). Against the RPA at the same structures, 227 barriers differed by 14% of their mean in r²SCAN, 8% in HSE06, 7% in DD-PBE0 and 18% in HISS (root mean squares). On average r²SCAN's were 7% lower, and HISS's 7% higher. The following tests are of the same methods in amorphous In–Ga–Zn oxides, and not in this film. At 34 sites r²SCAN's search was repeated with twice the effort and another seed. Of their 50 lowest barriers, 37 stayed within 0.05 eV. The rest moved by a median of 24%, and three several-fold, mostly as the defect began in another form. At the full cutoff and with opposite finite differences, 12 hops' r²SCAN prefactors moved by 0.08 of a decade (root mean square; 20%), but the harmonic approximation itself wasn't tested. Converged again in cells eight times as large, in r²SCAN at the lower cutoff, 61 barriers moved by 0.10 eV (root mean square; 12% of their mean), and most where the defect rearranges the film widely. Nine more had saddles whose filled level lay over r²SCAN's conduction edge or within 0.3 eV of it, and at least four of those ionised. Even with their electrons kept at the defect, the nine fell by 25% on average (17% in HSE06 at those structures), and two by over 75%.", "lab_check": "Nothing that this method gives for defects in this film has been checked against measurements. Against six measured amorphous oxides with Sn or Mg, HSE06's gaps were on average 31% too narrow, and HISS's and DD-PBE0's 12 and 15% off (root mean squares). What follows is of the same method in oxides of In, Ga and Zn alone. We found no measured barrier or rate that is known to be this defect's, so these values are unchecked. Models of films' anneals and transistors' drift that were built on like calculations have missed their tests against measurements.", "cell": {"atoms": "In40 Ga10 Sn10 O95", "side_Å": 12.66, "film's_density_g/cm³": 6.61}, "site": "cell 5, site 103 (In3Ga), an O that was chosen at random, apart from its cell's others", "charges": [{"charge": "+1", "start": {"vacant_O_site_in_the_perfect_film": {"its_metals_(and_how_many_O_each_has)": "Ga at 1.89 Å (4 O), In at 2.13 Å (6 O), In at 2.27 Å (6 O), In at 2.37 Å (6 O)", "Bader_charge_e": -1.3, "electron's_potential_energy_over_the_mean_at_O_eV": -0.49}, "hydrogen_is": "H on metal", "hydrogen": [{"nearest_O_Å": 2.745, "its_metals": "Ga at 1.71 Å (3 O), In at 1.96 Å (5 O)", "Bader_charge_e": -0.5}]}, "search": "36 relaxations at neighbouring places, 24 NEBs and 34 saddles", "hops": [{"hop": "from H on metal to a hydroxyl", "saddles_on_the_way": 2, "H_moves_Å": [2.5], "film's_change": {"furthest_move": "Ga by 0.78 Å", "move_over_0.5_Å": "1 Ga, 1 In and 1 O", "bonds_broken": "2 In–O and 1 Ga–O", "bonds_made": "2 In–O and 1 Ga–O"}, "saddle": {"its_unstable_mode_moves_most": "H", "hydrogen": [{"nearest_O_Å": 1.471, "its_metals": "In at 1.90 Å (5 O), In at 2.33 Å (5 O)", "Bader_charge_e": -0.11}], "atoms_within_3.5_Å_of_the_moving_H_xyz": "H 0.00 0.00 0.00; O -1.10 0.85 -0.48; In 0.72 -1.72 0.37; In 1.90 1.33 0.23; Ga -2.20 0.33 0.99; O 1.48 1.18 -1.91; O 1.00 -2.19 -1.83; O -0.96 -0.71 -2.78; O 2.99 -0.52 -0.04; O -1.59 -0.28 2.65; Sn 1.11 -0.50 -2.88; O 0.77 3.09 -0.07; O 0.75 -1.68 2.62; Sn -1.37 2.86 -0.57; In 0.15 0.77 3.18; O -0.85 -3.18 0.00; O -3.14 -1.08 0.30; O 1.98 1.20 2.40", "imaginary_wavenumber_cm⁻¹": 944}, "end": {"hydrogen_is": "a hydroxyl", "hydrogen": [{"nearest_O_Å": 0.985, "next_O_Å": 1.84, "between_those_O_Å": 2.8, "nearest_O's_metals": "Sn at 2.06 Å (6 O), In at 2.21 Å (6 O)", "Bader_charge_e": 0.6}], "trapped_electrons": {"of_the_highest_filled_level": "In with 4 O has 20% (and gains 0.68 e), Ga with 3 O has 14% (and gains 0.43 e)", "closest_of_those_metals": "In–Ga at 2.98 Å, against 3.46 in the perfect film"}}, "end_over_the_start_eV": {"r²SCAN": -0.66, "HSE06": -0.75, "DD-PBE0": -0.74, "HISS": -0.55, "HSE06, relaxed": -0.76}, "barrier_eV": {"r²SCAN": 0.91, "HSE06": 0.78, "DD-PBE0": 0.8, "HISS": 0.91, "HSE06, relaxed": 0.76}, "barrier's_range_across_methods": {"eV": 0.15, "percent_of_their_mean": 18}, "zero-point_change_eV": -0.04, "rates": {"100 °C": {"prefactor_THz": 43.0, "log10_of_the_rate_per_second": {"r²SCAN": 1.4, "HSE06": 3.1, "DD-PBE0": 2.9, "HISS": 1.4, "HSE06, relaxed": 3.4}, "range_in_decades": 2.1, "H's_rate_over_D's": 2.7}, "250 °C": {"prefactor_THz": 25.0, "log10_of_the_rate_per_second": {"r²SCAN": 4.6, "HSE06": 5.9, "DD-PBE0": 5.7, "HISS": 4.7, "HSE06, relaxed": 6.1}, "range_in_decades": 1.5, "H's_rate_over_D's": 2.0}, "400 °C": {"prefactor_THz": 19.0, "log10_of_the_rate_per_second": {"r²SCAN": 6.5, "HSE06": 7.5, "DD-PBE0": 7.3, "HISS": 6.5, "HSE06, relaxed": 7.6}, "range_in_decades": 1.1, "H's_rate_over_D's": 1.7}}}, {"hop": "H moves among the metals", "saddles_on_the_way": 1, "H_moves_Å": [2.76], "film's_change": {"furthest_move": "O by 2.54 Å", "move_over_0.5_Å": "6 O, 1 Ga, 1 In and 1 Sn", "bonds_broken": "5 In–O and 2 Sn–O", "bonds_made": "6 In–O, 1 Ga–O and 1 Sn–O"}, "saddle": {"its_unstable_mode_moves_most": "H", "hydrogen": [{"nearest_O_Å": 2.197, "its_metals": "In at 1.73 Å (4 O), Sn at 2.12 Å (5 O)", "Bader_charge_e": -0.41}], "atoms_within_3.5_Å_of_the_moving_H_xyz": "H 0.00 0.00 0.00; In 0.17 -1.34 1.08; Sn 0.60 0.10 -2.03; O -0.87 1.28 1.56; Ga -2.08 0.68 0.29; O -1.64 -0.05 -1.62; O 0.37 -1.79 -1.48; O 0.82 1.90 -1.24; In 1.16 1.99 0.95; O 2.45 0.15 0.69; O -1.34 -2.67 0.59; In -1.76 -2.17 -1.80; O -2.54 2.15 -0.67; O 0.18 -1.05 3.23; O 1.74 -2.57 1.52", "imaginary_wavenumber_cm⁻¹": 127}, "end": {"hydrogen_is": "H on metal", "hydrogen": [{"nearest_O_Å": 2.516, "its_metals": "Sn at 1.82 Å (5 O), In at 1.99 Å (4 O)", "Bader_charge_e": -0.44}]}, "end_over_the_start_eV": {"r²SCAN": 0.28, "HSE06": 0.29, "DD-PBE0": 0.29, "HISS": 0.26}, "barrier_eV": {"r²SCAN": 1.05, "HSE06": 0.97, "DD-PBE0": 0.97, "HISS": 1.02, "HSE06, relaxed": 0.97}, "barrier's_range_across_methods": {"eV": 0.08, "percent_of_their_mean": 8}, "zero-point_change_eV": 0.01, "rates": {"100 °C": {"prefactor_THz": 8.9, "log10_of_the_rate_per_second": {"r²SCAN": -1.3, "HSE06": -0.2, "DD-PBE0": -0.2, "HISS": -0.8, "HSE06, relaxed": -0.2}, "range_in_decades": 1.1, "H's_rate_over_D's": 0.8}, "250 °C": {"prefactor_THz": 11.0, "log10_of_the_rate_per_second": {"r²SCAN": 2.9, "HSE06": 3.7, "DD-PBE0": 3.7, "HISS": 3.2, "HSE06, relaxed": 3.7}, "range_in_decades": 0.8, "H's_rate_over_D's": 0.9}, "400 °C": {"prefactor_THz": 12.0, "log10_of_the_rate_per_second": {"r²SCAN": 5.2, "HSE06": 5.8, "DD-PBE0": 5.8, "HISS": 5.4, "HSE06, relaxed": 5.8}, "range_in_decades": 0.6, "H's_rate_over_D's": 1.0}}, "notes": ["At the end, relaxing in HSE06 led to another structure, with a move of 0.9 Å, so that has no value."]}, {"hop": "from H on metal to a hydroxyl", "saddles_on_the_way": 2, "H_moves_Å": [2.69], "film's_change": {"furthest_move": "O by 0.86 Å", "move_over_0.5_Å": "2 O and 2 In", "bonds_broken": "2 In–O", "bonds_made": "2 In–O and 1 Ga–O"}, "saddle": {"its_unstable_mode_moves_most": "H", "hydrogen": [{"nearest_O_Å": 1.421, "next_O_Å": 2.62, "between_those_O_Å": 2.63, "nearest_O's_metals": "Ga at 1.85 Å (4 O), In at 2.06 Å (4 O)", "its_metals": "In at 1.91 Å (5 O), In at 2.30 Å (5 O)", "Bader_charge_e": -0.1}], "atoms_within_3.5_Å_of_the_moving_H_xyz": "H 0.00 0.00 0.00; O -1.06 -0.03 0.94; In 0.73 -1.70 -0.45; In 1.77 1.33 -0.62; Ga -2.26 0.55 -0.36; In 0.11 0.96 2.32; O 0.74 -1.73 1.82; O 1.98 1.32 1.62; O -1.83 1.18 -2.09; O 3.00 -0.46 -0.86; O 0.58 3.06 -0.84; O -0.83 -3.11 -0.83; O 1.35 1.25 -2.79; O -3.19 -0.98 -0.59; O -2.52 2.27 0.16; O 1.04 -2.10 -2.59", "imaginary_wavenumber_cm⁻¹": 1230}, "end": {"hydrogen_is": "a hydroxyl", "hydrogen": [{"nearest_O_Å": 0.972, "next_O_Å": 2.15, "between_those_O_Å": 3.12, "nearest_O's_metals": "Ga at 2.02 Å (4 O), In at 2.18 Å (5 O)", "Bader_charge_e": 0.56}], "trapped_electrons": {"of_the_highest_filled_level": "In with 4 O has 25% (and gains 0.80 e), Ga with 4 O has 7% (and gains 0.15 e), In with 5 O has 6% (and gains 0.17 e)", "closest_of_those_metals": "In–In at 3.16 Å, against 3.29 in the perfect film"}}, "end_over_the_start_eV": {"r²SCAN": 0.12, "HSE06": 0.0, "DD-PBE0": 0.03, "HISS": 0.24, "HSE06, relaxed": 0.0}, "barrier_eV": {"r²SCAN": 1.22, "HSE06": 1.07, "DD-PBE0": 1.09, "HISS": 1.15, "HSE06, relaxed": 1.05}, "barrier's_range_across_methods": {"eV": 0.16, "percent_of_their_mean": 15}, "zero-point_change_eV": -0.01, "rates": {"100 °C": {"prefactor_THz": 30.0, "log10_of_the_rate_per_second": {"r²SCAN": -2.9, "HSE06": -1.0, "DD-PBE0": -1.2, "HISS": -2.0, "HSE06, relaxed": -0.7}, "range_in_decades": 2.2, "H's_rate_over_D's": 3.4}, "250 °C": {"prefactor_THz": 15.0, "log10_of_the_rate_per_second": {"r²SCAN": 1.5, "HSE06": 2.9, "DD-PBE0": 2.7, "HISS": 2.1, "HSE06, relaxed": 3.0}, "range_in_decades": 1.6, "H's_rate_over_D's": 2.1}, "400 °C": {"prefactor_THz": 12.0, "log10_of_the_rate_per_second": {"r²SCAN": 4.0, "HSE06": 5.1, "DD-PBE0": 4.9, "HISS": 4.5, "HSE06, relaxed": 5.2}, "range_in_decades": 1.2, "H's_rate_over_D's": 1.7}}}]}], "note_on_the_runs": "A run of rough relaxations has up to four, with the time of all and the steps of the longest.", "run_times": ["rough r²SCAN relaxations of a search, in our DFT code, 9 runs (155 atoms): 438 to 1,207 s each on 4 vCPUs (AMD EPYC, Intel Xeon).", "rough r²SCAN bands, with their saddles and descents, in our DFT code, 24 runs (155 atoms): 412 to 11,282 s each on 4 vCPUs (AMD EPYC, Intel Xeon).", "r²SCAN saddle search and single point, in our DFT code, 3 runs (155 atoms): 273 to 748 s each on 8 vCPUs (Intel Xeon).", "single points in HSE06, DD-PBE0, HISS, with the search for lower states, in our DFT code, 6 runs (155 atoms): 38 to 95 s each on one H100.", "HSE06 saddle search and single point, in our DFT code, 3 runs (155 atoms): 29 to 43 s each on one H100.", "r²SCAN relaxation and single point, in our DFT code, 3 runs (155 atoms): 250 to 348 s each on 8 vCPUs (Intel Xeon).", "HSE06 relaxation and single point, in our DFT code, 3 runs (155 atoms): 23 to 25 s each on one H100.", "the whole cell's rough r²SCAN force constants, by finite differences, in our DFT code, 4 runs (155 atoms): 166 to 213 s each on one H100."]}